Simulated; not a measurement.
{"material": "P6₃/mmc InGaO₃(0001) on Pn-3m Cu₂O(111)", "family": "junctions of semiconductors and insulators", "design": {"substrate": "Cu2O", "film": "InGaO3", "fit": 1}, "method": "One abrupt interface between two stoichiometric slabs in vacuum, at 0 K, with the film strained to the substrate. Indices are on the axes of each space group's standard setting. Each crystal was relaxed beforehand in r²SCAN+rVV10 in VASP. The learned potential PET-MAD ranked its faces and endings, and with D3 chose the arrangement, and but for magnetic metals and some other magnets set the film's thinning and inner displacements and each slab's far face, which DFT holds as they are. r²SCAN+rVV10 in our DFT code (PAW, 480 eV, dipole correction) relaxed up to 6 Å on each side of the interface, and the same atoms of each slab alone, for up to three pairs of endings. The values are those of the pair with the highest work of separation less the cost of its two cuts, which is the potential's less what the bare slabs gain in DFT. Band edges are those of the unstrained bulk crystals in HSE06, plus any spin–orbit shift from r²SCAN in VASP, lined up by the atoms' potentials in each slab's middle, and followed to the interface along any field there.", "check_against_measurements": {"summary": "The valence offsets were compared with published measurements on 103 pairs, whatever face was measured, and the conduction offsets on 40, many of them derived from measured gaps. They were 0.91 and 0.93 eV off (root mean square). Half of the valence offsets were within 0.38 eV, but 19 missed by over 1 eV, and the worst by 3.9 eV. Sorted afterwards, those with a face that is said to be made neutral by a partly filled plane, or with a warning of a field, did no better than predicting no change, and those with a gap of over 6 eV were about 1.2 eV off. The work and the dipole are unchecked. About a fifth of the library was added after this comparison: most of its magnets, ordered alloys and semimetals, every crystal of over 24 atoms, and those with Pr, Nd or a noble gas.", "properties": {"valence offset": {"bar": "missed, with a mean error in a change of 0.92 eV, against a bar of 0.35 and 1.76 for predicting no change", "least_change_taken_as_resolved": "0.95 eV"}, "conduction offset": {"bar": "missed, with a mean error in a change of 0.70 eV, against a bar of 0.35 and 1.42 for predicting no change", "least_change_taken_as_resolved": "0.95 eV"}}}, "warnings": ["Nothing tests how far the two crystals would react in time, or whether this interface could be grown. Other faces, endings or oxygen contents can give very different values."], "caution": "Some of these results are doubtful; see the notes after them.", "substrate": {"formula": "Cu2O", "space_group": "Pn-3m", "lattice_lengths_A": [4.24, 4.24, 4.24], "face": "(111)", "cells_in_the_ending": 1, "outer_planes_before_relaxing": "O, Cu₄ at 0.6 Å, O at 1.2 Å, O at 2.4 Å", "on_the_relaxed_bare_face": "each element's outermost atom lies at a depth of 0.0 Å for O and 0.6 Å for Cu", "hse06_gap_eV": 1.95, "r2scan_rvv10_gap_without_spin_orbit_coupling_eV": 0.79, "spin_orbit_coupling_included": true, "bare_ionisation_energy_eV": 5.68, "bare_electron_affinity_eV": 3.72}, "film": {"formula": "InGaO3", "space_group": "P6_3/mmc", "lattice_lengths_A": [3.322, 3.322, 12.027], "face": "(0001)", "cells_in_the_ending": 2, "outer_planes_before_relaxing": "GaO, O₂ at 2.0 Å", "on_the_relaxed_bare_face": "each element's outermost atom lies at a depth of 0.0 Å for O, 0.6 Å for Ga and 3.4 Å for In", "note": "The lattice lengths are the unstrained crystal's, and the bare levels the strained film's.", "hse06_gap_eV": 3.3, "r2scan_rvv10_gap_without_spin_orbit_coupling_eV": 2.19, "spin_orbit_coupling_included": true, "bare_ionisation_energy_eV": 7.64, "bare_electron_affinity_eV": 4.34}, "fit": "6 cells of InGaO₃(0001) on 2 of Cu₂O(111), with [01-10] along [10-1], in 62.3 Å² and 198 atoms; the film is strained by +4.2% and +4.2% in the plane and −3.8% along its normal", "values": {"valence_offset_eV": -2.36, "conduction_offset_eV": -1.02, "work_of_separation_J_per_m2": 1.25, "shortest_distance_across_A": 1.84, "interface_dipole_eV": -0.4, "alignment": "staggered (type II), with the lower conduction edge in InGaO₃ and the higher valence edge in Cu₂O"}, "standard_errors": {}, "definitions": {"valence_offset_eV": "The film's valence edge less the substrate's.", "conduction_offset_eV": "The film's conduction edge less the substrate's.", "work_of_separation_J_per_m2": "The energy to part the interface into two relaxed slabs, with the film still strained.", "shortest_distance_across_A": "The shortest distance between an atom of the substrate and one of the film.", "interface_dipole_eV": "How far joining raises the film's levels against the substrate's, from where a common vacuum level puts them."}, "search": ["the learned potential PET-MAD, with D3's dispersion, relaxed 32 placings, and has a work of separation of 1.35 J/m² for this one", "Cu₂O ends, before relaxing and in one cell of its face, in O, Cu₄ at 0.6 Å, O at 1.2 Å, O at 2.4 Å", "InGaO₃(0001) is made neutral by a partly filled outer plane, and ends, before relaxing and in 2 cells of its face, in GaO, O₂ at 2.0 Å"], "other_endings": [], "bonding": "shortest distance across 1.84 Å (O–Cu, the film's atom first); contacts within 1.17 times their covalent radii and 0.7 Å of both atoms' shortest: O–Cu 4.8 per nm² at 1.84–2.09 Å, Ga–O 3.2 per nm² at 1.91–1.93 Å, Ga–Cu 3.2 per nm² at 2.57–2.94 Å", "structure": {"cell_A": [[5.996, 0.0, 0.0], [0.0, 10.385, 0.0], [0.0, 0.0, 53.76]], "symbols": "O Cu Cu Cu Cu O O Cu Cu Cu Cu O O Cu Cu Cu Cu O O Cu Cu Cu Cu O O Cu Cu Cu Cu O O Cu Cu Cu Cu O O Cu Cu Cu Cu O O Cu Cu Cu Cu O O Cu Cu Cu Cu O O Cu Cu Cu Cu O O Cu Cu Cu Cu O O Cu Cu Cu Cu O O Cu Cu Cu Cu O O Cu Cu Cu Cu O O Cu Cu Cu Cu O O Cu Cu Cu Cu O O Cu Cu Cu Cu O O Cu Cu Cu Cu O Ga O O O In In O O Ga O Ga O O O In In O O Ga O Ga O O O In In O O O Ga Ga O O O In In O O Ga O Ga O O O In In O O Ga O Ga O O O In In O O O Ga Ga O O O In In O O Ga O Ga O O O In In O O Ga O Ga O O O In In O O O Ga", "substrate_atoms": 108, "positions_from_the_learned_potential_A": [[3.0, 1.24, 6.84], [0.07, 2.38, 7.73], [4.49, 0.47, 7.52], [1.52, 0.44, 7.5], [2.97, 2.92, 7.51], [6.0, 9.9, 8.0], [5.98, 3.45, 9.29], [0.0, 10.16, 9.84], [1.47, 2.62, 9.96], [4.5, 2.6, 9.96], [2.99, 10.37, 9.87], [2.99, 1.71, 10.48], [0.0, 0.0, 11.67], [3.0, 1.73, 12.29], [4.5, 4.33, 12.29], [1.5, 4.33, 12.29], [6.0, 1.73, 12.29], [6.0, 3.46, 12.9], [3.0, 1.73, 14.12], [6.0, 3.46, 14.73], [4.5, 0.87, 14.73], [1.5, 0.87, 14.73], [3.0, 3.46, 14.73], [0.0, 0.0, 15.35], [0.0, 3.46, 16.57], [0.0, 0.0, 17.18], [1.5, 2.6, 17.18], [4.5, 2.6, 17.18], [3.0, -0.0, 17.18], [3.0, 1.73, 17.79], [0.0, 0.0, 19.02], [3.0, 1.73, 19.63], [4.5, 4.33, 19.63], [1.5, 4.33, 19.63], [0.0, 1.73, 19.63], [0.0, 3.46, 20.24], [3.0, 1.73, 21.47], [0.0, 3.46, 22.08], [4.5, 0.87, 22.08], [1.5, 0.87, 22.08], [3.0, 3.46, 22.08], [0.0, 10.38, 22.7], [5.97, 3.46, 23.9], [0.06, 0.07, 24.55], [1.46, 2.57, 24.53], [4.46, 2.57, 24.46], [3.03, 10.35, 24.61], [2.97, 1.72, 25.16], [0.13, 0.16, 26.37], [3.31, 1.96, 26.96], [4.55, 4.2, 26.44], [1.32, 4.4, 26.92], [0.06, 1.93, 26.95], [5.9, 3.65, 27.74], [0.0, 6.44, 6.84], [3.06, 7.57, 7.73], [1.49, 5.67, 7.52], [4.52, 5.64, 7.5], [5.97, 8.12, 7.51], [3.0, 4.71, 8.0], [2.98, 8.65, 9.29], [3.0, 4.97, 9.84], [4.47, 7.81, 9.96], [1.5, 7.8, 9.96], [5.99, 5.18, 9.87], [5.98, 6.91, 10.48], [3.0, 5.19, 11.67], [0.0, 6.92, 12.29], [1.5, 9.52, 12.29], [4.5, 9.52, 12.29], [3.0, 6.92, 12.29], [3.0, 8.65, 12.9], [0.0, 6.92, 14.12], [3.0, 8.65, 14.73], [1.5, 6.06, 14.73], [4.5, 6.06, 14.73], [6.0, 8.65, 14.73], [3.0, 5.19, 15.35], [3.0, 8.65, 16.57], [3.0, 5.19, 17.18], [4.5, 7.79, 17.18], [1.5, 7.79, 17.18], [0.0, 5.19, 17.18], [0.0, 6.92, 17.79], [3.0, 5.19, 19.02], [0.0, 6.92, 19.63], [1.5, 9.52, 19.63], [4.5, 9.52, 19.63], [3.0, 6.92, 19.63], [3.0, 8.65, 20.24], [0.0, 6.92, 21.47], [3.0, 8.65, 22.08], [1.5, 6.06, 22.08], [4.5, 6.06, 22.08], [0.0, 8.65, 22.08], [3.0, 5.19, 22.62], [3.01, 8.66, 23.9], [2.89, 5.12, 24.43], [4.53, 7.84, 24.54], [1.52, 7.79, 24.56], [0.01, 5.22, 24.48], [0.01, 6.94, 25.17], [2.86, 5.05, 26.23], [5.53, 6.52, 26.92], [1.6, 9.54, 26.9], [4.46, 9.62, 26.75], [2.84, 6.85, 26.63], [2.99, 8.46, 27.49], [2.42, 2.43, 46.28], [2.37, 4.16, 46.92], [5.73, 4.16, 44.34], [2.66, 2.43, 44.49], [4.77, 2.43, 43.46], [1.66, 4.16, 43.34], [0.75, 5.9, 42.41], [3.67, 4.16, 42.47], [0.71, 5.89, 40.52], [4.71, 2.43, 40.52], [3.71, 4.16, 40.52], [1.71, 4.16, 40.52], [0.71, 5.89, 38.61], [3.71, 4.16, 38.61], [4.71, 2.43, 37.63], [1.71, 4.16, 37.63], [5.7, 4.16, 36.65], [2.71, 2.43, 36.65], [5.7, 4.16, 34.74], [4.7, 2.43, 34.74], [2.71, 2.43, 34.74], [1.71, 4.16, 34.74], [5.73, 4.08, 32.81], [2.57, 2.5, 32.69], [4.65, 2.4, 32.0], [1.74, 4.32, 31.96], [0.76, 5.85, 30.92], [3.92, 4.25, 30.73], [3.82, 2.35, 28.67], [4.57, 4.15, 29.03], [2.42, 5.89, 46.28], [2.37, 7.62, 46.92], [5.73, 7.63, 44.34], [2.66, 5.9, 44.49], [4.77, 5.9, 43.46], [1.66, 7.63, 43.34], [0.75, 9.36, 42.41], [3.67, 7.62, 42.47], [0.71, 9.36, 40.52], [4.71, 5.89, 40.52], [3.71, 7.63, 40.52], [1.71, 7.62, 40.52], [0.71, 9.35, 38.61], [3.71, 7.62, 38.61], [4.71, 5.89, 37.63], [1.71, 7.63, 37.63], [5.7, 7.63, 36.65], [2.71, 5.89, 36.65], [5.7, 7.63, 34.74], [4.7, 5.9, 34.74], [2.71, 5.9, 34.74], [1.71, 7.63, 34.74], [5.68, 7.59, 32.86], [2.82, 5.95, 32.81], [4.8, 5.92, 31.85], [1.68, 7.65, 31.81], [0.63, 9.28, 30.97], [3.72, 7.69, 30.77], [4.67, 6.16, 28.53], [4.13, 7.96, 29.02], [2.42, 9.36, 46.28], [2.37, 0.7, 46.92], [5.73, 0.7, 44.34], [2.66, 9.36, 44.49], [4.77, 9.36, 43.46], [1.66, 0.7, 43.34], [0.75, 2.43, 42.41], [3.67, 0.7, 42.47], [0.71, 2.43, 40.52], [4.71, 9.36, 40.52], [3.71, 0.7, 40.52], [1.71, 0.7, 40.52], [0.71, 2.43, 38.61], [3.71, 0.7, 38.61], [4.71, 9.36, 37.63], [1.71, 0.7, 37.63], [5.7, 0.7, 36.65], [2.71, 9.36, 36.65], [5.7, 0.7, 34.74], [4.7, 9.36, 34.74], [2.71, 9.36, 34.74], [1.71, 0.7, 34.74], [5.71, 0.74, 32.87], [2.71, 9.33, 32.84], [4.72, 9.35, 32.02], [1.6, 0.62, 31.69], [0.13, 1.87, 30.43], [3.67, 0.64, 30.95], [4.94, 9.61, 28.74], [4.8, 0.91, 29.49]], "relaxed_positions_A": [[3.0, 1.24, 6.84], [0.07, 2.38, 7.73], [4.49, 0.47, 7.52], [1.52, 0.44, 7.5], [2.97, 2.92, 7.51], [6.0, 9.9, 8.0], [5.98, 3.45, 9.29], [0.0, 10.16, 9.84], [1.47, 2.62, 9.96], [4.5, 2.6, 9.96], [2.99, 10.37, 9.87], [2.99, 1.71, 10.48], [0.0, 0.0, 11.67], [3.0, 1.73, 12.29], [4.5, 4.33, 12.29], [1.5, 4.33, 12.29], [6.0, 1.73, 12.29], [6.0, 3.46, 12.9], [3.0, 1.73, 14.12], [6.0, 3.46, 14.73], [4.5, 0.87, 14.73], [1.5, 0.87, 14.73], [3.0, 3.46, 14.73], [0.0, 0.0, 15.35], [0.0, 3.46, 16.57], [0.0, 0.0, 17.18], [1.5, 2.6, 17.18], [4.5, 2.6, 17.18], [3.0, 0.0, 17.18], [3.0, 1.73, 17.79], [0.0, 0.0, 19.02], [3.0, 1.73, 19.63], [4.5, 4.33, 19.63], [1.5, 4.33, 19.63], [0.0, 1.73, 19.63], [0.0, 3.46, 20.24], [3.0, 1.73, 21.47], [0.0, 3.46, 22.08], [4.5, 0.87, 22.08], [1.5, 0.87, 22.08], [3.0, 3.46, 22.08], [-0.0, 10.38, 22.71], [5.98, 3.46, 23.9], [0.05, 0.06, 24.55], [1.47, 2.56, 24.53], [4.47, 2.55, 24.47], [3.04, 10.34, 24.62], [2.98, 1.71, 25.17], [0.14, 0.17, 26.38], [3.29, 1.98, 26.97], [4.59, 4.17, 26.42], [1.34, 4.37, 26.96], [0.06, 1.92, 26.99], [5.92, 3.64, 27.8], [0.0, 6.44, 6.84], [3.06, 7.57, 7.73], [1.49, 5.67, 7.52], [4.52, 5.64, 7.5], [5.97, 8.12, 7.51], [3.0, 4.71, 8.0], [2.98, 8.65, 9.29], [3.0, 4.97, 9.84], [4.47, 7.81, 9.96], [1.5, 7.8, 9.96], [5.99, 5.18, 9.87], [5.98, 6.91, 10.48], [3.0, 5.19, 11.67], [0.0, 6.92, 12.29], [1.5, 9.52, 12.29], [4.5, 9.52, 12.29], [3.0, 6.92, 12.29], [3.0, 8.65, 12.9], [0.0, 6.92, 14.12], [3.0, 8.65, 14.73], [1.5, 6.06, 14.73], [4.5, 6.06, 14.73], [6.0, 8.65, 14.73], [3.0, 5.19, 15.35], [3.0, 8.65, 16.57], [3.0, 5.19, 17.18], [4.5, 7.79, 17.18], [1.5, 7.79, 17.18], [0.0, 5.19, 17.18], [0.0, 6.92, 17.79], [3.0, 5.19, 19.02], [0.0, 6.92, 19.63], [1.5, 9.52, 19.63], [4.5, 9.52, 19.63], [3.0, 6.92, 19.63], [3.0, 8.65, 20.24], [0.0, 6.92, 21.47], [3.0, 8.65, 22.08], [1.5, 6.06, 22.08], [4.5, 6.06, 22.08], [0.0, 8.65, 22.08], [3.0, 5.19, 22.63], [3.0, 8.64, 23.9], [2.91, 5.11, 24.44], [4.52, 7.84, 24.58], [1.5, 7.79, 24.56], [-0.01, 5.22, 24.49], [0.01, 6.93, 25.2], [2.88, 5.01, 26.25], [5.52, 6.51, 26.95], [1.6, 9.53, 26.92], [4.46, 9.6, 26.73], [2.8, 6.81, 26.65], [2.97, 8.43, 27.5], [2.43, 2.44, 46.27], [2.38, 4.17, 46.9], [5.75, 4.17, 44.33], [2.68, 2.44, 44.47], [4.78, 2.44, 43.44], [1.68, 4.17, 43.33], [0.76, 5.9, 42.39], [3.68, 4.17, 42.45], [0.72, 5.9, 40.51], [4.72, 2.44, 40.51], [3.72, 4.17, 40.51], [1.72, 4.17, 40.51], [0.72, 5.9, 38.59], [3.72, 4.17, 38.59], [4.72, 2.44, 37.62], [1.72, 4.17, 37.62], [5.72, 4.17, 36.64], [2.72, 2.44, 36.64], [5.72, 4.17, 34.73], [4.72, 2.44, 34.73], [2.72, 2.44, 34.73], [1.72, 4.17, 34.73], [5.74, 4.09, 32.81], [2.59, 2.52, 32.7], [4.67, 2.42, 31.98], [1.77, 4.33, 31.92], [0.79, 5.86, 30.91], [3.91, 4.26, 30.73], [3.78, 2.38, 28.7], [4.52, 4.19, 28.99], [2.43, 5.9, 46.27], [2.38, 7.63, 46.9], [5.75, 7.64, 44.33], [2.68, 5.9, 44.47], [4.78, 5.9, 43.44], [1.68, 7.63, 43.33], [0.76, 9.37, 42.39], [3.68, 7.63, 42.45], [0.72, 9.37, 40.51], [4.72, 5.9, 40.51], [3.72, 7.63, 40.51], [1.72, 7.63, 40.51], [0.72, 9.36, 38.59], [3.72, 7.63, 38.59], [4.72, 5.9, 37.62], [1.72, 7.63, 37.62], [5.72, 7.63, 36.64], [2.72, 5.9, 36.64], [5.72, 7.64, 34.73], [4.72, 5.9, 34.73], [2.72, 5.9, 34.73], [1.72, 7.64, 34.73], [5.68, 7.59, 32.85], [2.83, 5.95, 32.81], [4.81, 5.93, 31.81], [1.7, 7.65, 31.8], [0.66, 9.28, 30.95], [3.72, 7.69, 30.78], [4.66, 6.15, 28.58], [4.1, 7.96, 29.0], [2.43, 9.37, 46.27], [2.38, 0.71, 46.9], [5.75, 0.71, 44.33], [2.68, 9.37, 44.47], [4.78, 9.37, 43.44], [1.68, 0.71, 43.33], [0.76, 2.44, 42.39], [3.68, 0.71, 42.45], [0.72, 2.44, 40.51], [4.72, 9.36, 40.51], [3.72, 0.71, 40.51], [1.72, 0.71, 40.51], [0.72, 2.44, 38.59], [3.72, 0.71, 38.59], [4.72, 9.37, 37.62], [1.72, 0.71, 37.62], [5.72, 0.71, 36.64], [2.72, 9.37, 36.64], [5.72, 0.71, 34.73], [4.72, 9.37, 34.73], [2.72, 9.37, 34.73], [1.72, 0.71, 34.73], [5.73, 0.75, 32.86], [2.73, 9.34, 32.83], [4.73, 9.36, 31.98], [1.61, 0.63, 31.66], [0.14, 1.88, 30.44], [3.67, 0.67, 30.96], [4.91, 9.63, 28.77], [4.79, 0.94, 29.46]], "largest_force_eV_per_A": 0.016}, "notes_on_the_results": {"warnings": ["The slab of InGaO₃ carries a field, by which its levels are put 0.23 eV lower at the interface than in its middle. The values are less sure for that.", "In the slab of InGaO₃, the elements' potentials have shifted from the bulk's by amounts that differ by 0.31 eV, and their mean places its edges.", "InGaO₃'s bare levels, and so the dipole, are those of its partly filled plane, and may be far from a real surface's. So may the line-up, where the crystals hardly bond.", "The joined cell has rearranged, moving an atom of Ga in InGaO₃ by 1.2 Å, and another search could end elsewhere."]}, "run_times": ["structure search with the learned potential PET-MAD and D3 (198 atoms): 498 s on 16 vCPUs (AMD EPYC).", "r²SCAN+rVV10 potentials and edges of a bulk crystal in our DFT code, 2 runs (6 to 10 atoms): 6 s each on 16 vCPUs (AMD EPYC).", "HSE06 band edges of a bulk crystal in our DFT code, 2 runs (6 to 10 atoms): 8 to 9 s each on 16 vCPUs (AMD EPYC).", "r²SCAN+rVV10 relaxation of a slab in our DFT code, 3 runs (90 to 198 atoms): 82 to 1,079 s each on 16 vCPUs (AMD EPYC).", "r²SCAN+rVV10 single point of a slab in our DFT code, 3 runs (90 to 198 atoms): 32 to 426 s each on 16 vCPUs (AMD EPYC, Intel Xeon)."]}